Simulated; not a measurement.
{"series": "Competing phases: a (hkl) superlattice of rutile TiO₂ and SnO₂, with 3 and 1 planes of cations in turn, stress-free", "what_changes": "the layers' plane", "about": "These values are gathered from the members' own records, and the series may have further members that aren't given here. A pair of members is compared in the methods that have both. The methods disagree on it if two put it in opposite orders, each by more than any stated margin, and it's otherwise too close to tell if one is within that margin. Signs are counted likewise. A percentage is null where the mean size is within the margin. Agreement between methods doesn't show that they're right.", "quantities": [{"quantity": "its energy over the compounds into which it could split, in meV per formula unit", "methods_and_checks": ["DFT in VASP at 0 K, in small ordered cells, from structures that the learned potential PET-MAD proposed. Each functional has its own relaxations, but for HSE06, which is on the r²SCAN+rVV10 structures. For such cells it has no check against measurements."], "members": [{"member": "(001)", "r²SCAN+rVV10": 71.2, "PBEsol": 73.5, "LDA": 81.8, "HSE06": 68.9}, {"member": "(100)", "r²SCAN+rVV10": 47.7, "PBEsol": 49.1, "LDA": 52.9, "HSE06": 47.3}, {"member": "(101)", "r²SCAN+rVV10": 55.5, "PBEsol": 56.6, "LDA": 64.3, "HSE06": 54.3}, {"member": "(110)", "r²SCAN+rVV10": 78.5, "PBEsol": 82.0, "LDA": 91.6, "HSE06": 76.2}], "agreement": {"margin": 1.5, "all methods": {"on_each_member's_sign": {"agree": 4, "disagree": 0}, "on_each_pair's_order": {"agree": 6, "disagree": 0}}, "PBEsol against r²SCAN+rVV10": {"on_each_member's_sign": {"agree": 4, "disagree": 0}, "on_each_pair's_order": {"agree": 6, "disagree": 0}, "mean_difference": 2.07, "mean_absolute_difference_as_percent_of_the_mean_size": 3.3, "mean_absolute_difference_in_changes_between_members_as_percent_of_their_mean_size": 7.5}, "LDA against r²SCAN+rVV10": {"on_each_member's_sign": {"agree": 4, "disagree": 0}, "on_each_pair's_order": {"agree": 6, "disagree": 0}, "mean_difference": 9.42, "mean_absolute_difference_as_percent_of_the_mean_size": 14.9, "mean_absolute_difference_in_changes_between_members_as_percent_of_their_mean_size": 23.6}, "HSE06 against r²SCAN+rVV10": {"on_each_member's_sign": {"agree": 4, "disagree": 0}, "on_each_pair's_order": {"agree": 6, "disagree": 0}, "mean_difference": -1.55, "mean_absolute_difference_as_percent_of_the_mean_size": 2.5, "mean_absolute_difference_in_changes_between_members_as_percent_of_their_mean_size": 6.3}}}]}